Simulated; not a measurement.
{"film": "amorphous In–Ga–Zn oxide (In:Ga:Zn = 3:1:1)", "defect": "two H in an oxygen vacancy", "series": "Pairs of H in oxygen vacancies in amorphous In–Ga–Zn oxide (In:Ga:Zn = 3:1:1), from site to site", "method": "Plane-wave PAW DFT in our DFT code, at the one k-point (¼, ¼, ¼) and at the film's own fixed lattice. r²SCAN found the structures, with the middle of a smooth cutoff at 330 eV in the searches and then at 540 eV. HSE06, DD-PBE0 and HISS are single points at those structures, at 510 eV. DD-PBE0 has 1/ε∞ = 0.26 of exact exchange, by the film's calculated ε∞, and HISS is a double range-separated hybrid. An even number of electrons was relaxed without spin, and then tested for a lower magnetic state in r²SCAN, but in the hybrids only at saddles with a narrow gap. \"HSE06, relaxed\" is no single point, but has each structure converged again in HSE06. At each charge DFT relaxed starting structures about the site, and for a full shell that stayed there a learned potential proposed more. The lowest form at the site was taken, which needn't be the lowest in the cell. Where hops were searched, it then settled, step by step, into any lower minimum that it reaches with its electrons kept, either over less than 0.2 eV or, if that minimum is no hop away, by a way no higher than its lowest hop. Values are for the settled form unless they say otherwise. At charge 0 only forms with both H on metals were searched, and others may lie lower. At +2, which was searched less widely, the pair is H₂, or one H on metal with a hydroxyl near it. A hop moves an O or H by over 1.5 Å to another site, or changes what an H is bonded to. It keeps any trapped electrons at every minimum and saddle on its way, and in r²SCAN has a barrier back of at least 0.15 eV. Its barrier is r²SCAN's highest saddle over the start, with no zero-point energy or correction for images. Where it has several, those within 0.1 eV of that one were tested too, and some lower ones, as where its prefactor is large. Its rate adds the waiting time over any of them that lengthens the wait by a quarter or more in some method. An untested one may still be the slowest. A rate is along that one way, and counts no time in any minimum but the start. A hop's end may fall further. A single hop may be undone, so these aren't the activation energies of diffusion. Climbing-image nudged elastic bands (NEBs) ran towards the likeliest neighbouring minima. A saddle was sought at each hump, and any that converged was relaxed down both sides, until saddles, or NEBs with no hump, joined the two ends, or a few rounds had run. The lowest hops found are given, with each sort of end in turn. Rates are from harmonic transition-state theory with quantum modes and no thermal expansion, times Skodje and Truhlar's tunnelling factor for a parabolic barrier. A prefactor is one saddle's rate divided by exp(−barrier/kT), so it includes the zero-point energy, which the barrier leaves out. Every method's rate has r²SCAN's prefactor, in which any other mode within 15 cm⁻¹ of zero counts as 15. The modes are the whole cell's, at the lower cutoff. Structures and charges are r²SCAN's. In, Ga and Zn count as bonded to O within 2.65, 2.35 and 2.5 Å, and to H within 2.45, 2.2 and 2.25. A bond to O is broken or made if it passes that by 0.15 Å on both sides. Coordinates are in Å from the O, the vacant site, the H or the middle of two H.", "film's_making": "The film is modelled by 8 cubic, periodic and stoichiometric cells of 168 atoms, with no surface and no hydrogen of their own. A learned potential cooled each from a melt, at 10 K/ps from 1,900 to 700 K, at no pressure. r²SCAN relaxed the cells to zero pressure, though a cube keeps a shear stress of about 1 GPa, and aged them: it put a vacancy (neutral, and +2) or a proton at each O, or a hydride beside each metal atom, relaxed, undid that and relaxed again, and kept any form that was over 0.04 eV lower with no O–O or metal–metal bond. A wider search can still find lower ones. A sputtered or ALD film isn't made so, and its structure may differ.", "known_errors": "At 34 sites r²SCAN's search was repeated with twice the effort and another seed. Of their 50 lowest barriers, 37 stayed within 0.05 eV. The rest moved by a median of 24%, and three several-fold, mostly as the defect began in another form. At the full cutoff and with opposite finite differences, 12 hops' r²SCAN prefactors moved by 0.08 of a decade (root mean square; 20%), but the harmonic approximation itself wasn't tested. Converged again in cells eight times as large, in r²SCAN at the lower cutoff, 61 barriers moved by 0.10 eV (root mean square; 12% of their mean), and most where the defect rearranges the film widely. Nine more had saddles whose filled level lay over r²SCAN's conduction edge or within 0.3 eV of it, and at least four of those ionised. Even with their electrons kept at the defect, the nine fell by 25% on average (17% in HSE06 at those structures), and two by over 75%. At the same structures, 31 r²SCAN barriers differed in VASP by 0.05 eV (root mean square; 6%). Against the RPA at the same structures, 36 barriers of defects with H were on average 12% lower in r²SCAN, and 7 to 8% in HSE06 and DD-PBE0, while HISS's scattered by 12%. For 24 of bare vacancies, the root mean square difference was 5% in HSE06 and DD-PBE0, 10% in r²SCAN and 14% in HISS.", "lab_check": "We found no measured barrier or rate that is known to be this defect's, so these values are unchecked. Models of films' anneals and transistors' drift that were built on like calculations have missed their tests against measurements.", "cell": {"atoms": "In42 Ga14 Zn14 O98", "side_Å": 13.01, "film's_density_g/cm³": 6.27}, "site": "cell 4, site 144 (InZn3), an O that was chosen at random, apart from its cell's others", "charges": [{"charge": "0", "start": {"vacant_O_site_in_the_perfect_film": {"its_metals_(and_how_many_O_each_has)": "Zn at 1.96 Å (4 O), Zn at 2.06 Å (5 O), In at 2.08 Å (5 O), Zn at 2.14 Å (4 O)", "Bader_charge_e": -1.26, "electron's_potential_energy_over_the_mean_at_O_eV": 0.15}, "hydrogen_is": "two H on metals", "hydrogen": [{"nearest_O_Å": 2.665, "its_metals": "Zn at 1.70 Å (3 O), Zn at 1.87 Å (4 O)", "other_H_Å": 2.538, "Bader_charge_e": -0.46}, {"nearest_O_Å": 2.378, "its_metals": "In at 1.75 Å (4 O), Ga at 1.83 Å (4 O)", "other_H_Å": 2.538, "Bader_charge_e": -0.42}]}, "search": "31 relaxations at neighbouring places, 18 NEBs and 19 saddles", "ionising": "It can give electrons to the conduction band, as it becomes one H on metal and a hydroxyl. In r²SCAN the lowest such way found has its top 1.24 eV over the start. That is only an upper bound, and has no rate, since the band lies well over its true edge at this k-point.", "hops": [{"hop": "from two H on metals to H₂", "saddles_on_the_way": 1, "H_moves_Å": [1.57, 3.09], "film's_change": {"furthest_move": "Zn by 0.45 Å"}, "saddle": {"its_unstable_mode_moves_most": "H", "hydrogen": [{"nearest_O_Å": 2.619, "its_metals": "Zn at 1.64 Å (3 O)", "other_H_Å": 1.159, "Bader_charge_e": -0.33}, {"nearest_O_Å": 2.614, "its_metals": "In at 1.84 Å (3 O), Zn at 2.13 Å (3 O)", "other_H_Å": 1.159, "Bader_charge_e": -0.08}], "atoms_within_3.5_Å_of_the_moving_H_xyz": "H 0.00 0.00 0.00; H 0.87 -0.56 -0.53; In -0.86 0.48 1.56; Zn 0.07 -0.93 -1.92; O -0.85 -2.21 1.11; Zn 2.25 0.01 1.35; O -1.90 -0.59 -2.08; O 0.58 2.50 -1.42; O 0.96 0.58 2.71; Ga -3.14 -0.07 -0.86; O 3.19 0.66 -0.19; Zn 2.22 2.37 -0.37; O -1.05 2.61 1.83; O 1.59 -0.22 -3.02", "imaginary_wavenumber_cm⁻¹": 823}, "end": {"hydrogen_is": "H₂", "hydrogen": [{"nearest_O_Å": 2.235, "other_H_Å": 0.753, "Bader_charge_e": 0.04}, {"nearest_O_Å": 2.367, "its_metals": "Zn at 2.24 Å (3 O)", "other_H_Å": 0.753, "Bader_charge_e": -0.08}], "trapped_electrons": {"of_the_highest_filled_level": "In with 4 O has 30% (and gains 0.83 e), Ga with 4 O has 4% (and gains 0.06 e)", "closest_of_those_metals": "In–Ga at 3.25 Å, against 3.63 in the perfect film"}}, "end_over_the_start_eV": {"r²SCAN": 0.48, "HSE06": 0.53, "DD-PBE0": 0.57, "HISS": 0.76, "HSE06, relaxed": 0.52}, "barrier_eV": {"r²SCAN": 1.1, "HSE06": 1.13, "DD-PBE0": 1.15, "HISS": 1.25, "HSE06, relaxed": 1.13}, "barrier's_range_across_methods": {"eV": 0.15, "percent_of_their_mean": 13}, "zero-point_change_eV": -0.07, "rates": {"100 °C": {"prefactor_THz": 120.0, "log10_of_the_rate_per_second": {"HSE06": -1.2, "DD-PBE0": -1.5, "HISS": -2.8, "HSE06, relaxed": -1.2}, "range_in_decades": 1.6, "H's_rate_over_D's": 2.8}, "250 °C": {"prefactor_THz": 62.0, "log10_of_the_rate_per_second": {"HSE06": 2.9, "DD-PBE0": 2.7, "HISS": 1.8, "HSE06, relaxed": 2.9}, "range_in_decades": 1.1, "H's_rate_over_D's": 2.0}, "400 °C": {"prefactor_THz": 46.0, "log10_of_the_rate_per_second": {"HSE06": 5.2, "DD-PBE0": 5.0, "HISS": 4.3, "HSE06, relaxed": 5.2}, "range_in_decades": 0.9, "H's_rate_over_D's": 1.7}}, "notes": ["At the saddle, in r²SCAN, the highest filled level lies over the conduction edge or within 0.3 eV of it, so in a larger cell the band may take its electrons.", "At the end, in r²SCAN, the highest filled level lies over the conduction edge or within 0.3 eV of it, so in a larger cell the band may take its electrons."]}, {"hop": "H moves among the metals", "saddles_on_the_way": 1, "H_moves_Å": [1.43, 3.47], "film's_change": {"furthest_move": "Zn by 0.66 Å", "move_over_0.5_Å": "2 Zn"}, "saddle": {"its_unstable_mode_moves_most": "H", "hydrogen": [{"nearest_O_Å": 2.584, "its_metals": "Zn at 1.80 Å (4 O), In at 1.84 Å (4 O)", "other_H_Å": 2.391, "Bader_charge_e": -0.41}, {"nearest_O_Å": 2.281, "its_metals": "Zn at 1.54 Å (3 O), Zn at 2.22 Å (3 O)", "other_H_Å": 2.391, "Bader_charge_e": -0.34}], "atoms_within_3.5_Å_of_the_moving_H_xyz": "H 0.00 0.00 0.00; Zn 0.29 -1.47 -0.37; Zn 1.63 0.86 -1.24; O 1.17 1.94 0.28; H 1.07 -0.63 2.04; O -2.02 -1.34 -0.76; O 2.09 -1.03 -1.33; Ga -2.95 -0.88 0.72; In -0.21 -0.45 3.35; O 0.18 -3.38 -0.46; Ga 0.24 3.46 0.22; Zn 2.79 1.66 1.27", "imaginary_wavenumber_cm⁻¹": 154}, "end": {"hydrogen_is": "two H on metals", "hydrogen": [{"nearest_O_Å": 2.706, "its_metals": "In at 1.83 Å (4 O), Zn at 2.00 Å (3 O)", "other_H_Å": 3.041, "Bader_charge_e": -0.4}, {"nearest_O_Å": 2.45, "its_metals": "Zn at 1.65 Å (3 O), Zn at 1.78 Å (3 O)", "other_H_Å": 3.041, "Bader_charge_e": -0.4}]}, "end_over_the_start_eV": {"r²SCAN": 0.74, "HSE06": 0.8, "DD-PBE0": 0.8, "HISS": 0.83}, "barrier_eV": {"r²SCAN": 1.25, "HSE06": 1.29, "DD-PBE0": 1.29, "HISS": 1.31, "HSE06, relaxed": 1.28}, "barrier's_range_across_methods": {"eV": 0.06, "percent_of_their_mean": 5}, "zero-point_change_eV": 0.0, "rates": {"100 °C": {"prefactor_THz": 5.9, "log10_of_the_rate_per_second": {"r²SCAN": -4.1, "HSE06": -4.6, "DD-PBE0": -4.6, "HISS": -4.9, "HSE06, relaxed": -4.5}, "range_in_decades": 0.8, "H's_rate_over_D's": 1.1}, "250 °C": {"prefactor_THz": 6.7, "log10_of_the_rate_per_second": {"r²SCAN": 0.8, "HSE06": 0.4, "DD-PBE0": 0.4, "HISS": 0.2, "HSE06, relaxed": 0.5}, "range_in_decades": 0.6, "H's_rate_over_D's": 1.1}, "400 °C": {"prefactor_THz": 7.2, "log10_of_the_rate_per_second": {"r²SCAN": 3.5, "HSE06": 3.2, "DD-PBE0": 3.2, "HISS": 3.0, "HSE06, relaxed": 3.3}, "range_in_decades": 0.4, "H's_rate_over_D's": 1.1}}, "notes": ["At the end, relaxing in HSE06 led to another structure, with a move of 0.7 Å, so that has no value."]}, {"hop": "from two H on metals to one H on metal and a hydroxyl", "saddles_on_the_way": 1, "H_moves_Å": [2.19, 0.73], "film's_change": {"furthest_move": "In by 1.39 Å", "move_over_0.5_Å": "2 In and 2 O", "bonds_broken": "3 In–O", "bonds_made": "2 In–O"}, "saddle": {"its_unstable_mode_moves_most": "H", "hydrogen": [{"nearest_O_Å": 1.456, "its_metals": "Zn at 1.88 Å (3 O), In at 2.05 Å (3 O)", "other_H_Å": 2.338, "Bader_charge_e": -0.03}, {"nearest_O_Å": 2.331, "its_metals": "Ga at 1.80 Å (4 O), In at 1.81 Å (3 O)", "other_H_Å": 2.338, "Bader_charge_e": -0.46}], "atoms_within_3.5_Å_of_the_moving_H_xyz": "H 0.00 0.00 0.00; O -0.71 -1.02 0.77; Zn 0.20 0.28 -1.85; In -0.13 1.97 0.54; H -1.84 1.41 0.33; O -0.03 -1.66 -2.29; In 0.92 -1.89 1.97; In -0.81 -2.71 -0.62; O -1.77 0.59 -2.26; O 2.52 -0.85 1.27; Zn 2.55 1.01 1.23; O 1.09 1.76 2.34; In -2.69 -1.07 1.53; Ga -3.02 1.14 -1.01", "imaginary_wavenumber_cm⁻¹": 1272}, "end": {"hydrogen_is": "one H on metal and a hydroxyl", "hydrogen": [{"nearest_O_Å": 0.974, "next_O_Å": 3.11, "between_those_O_Å": 3.72, "nearest_O's_metals": "In at 2.13 Å (5 O), In at 2.23 Å (6 O), In at 2.29 Å (5 O)", "other_H_Å": 1.753, "Bader_charge_e": 0.56}, {"nearest_O_Å": 2.462, "its_metals": "Ga at 1.77 Å (4 O), In at 1.95 Å (3 O)", "other_H_Å": 1.753, "Bader_charge_e": -0.5}], "trapped_electrons": {"of_the_highest_filled_level": "In with 3 O has 20% (and gains 0.87 e), Zn with 3 O has 11% (and gains 0.26 e)", "closest_of_those_metals": "In–Zn at 2.91 Å, against 3.55 in the perfect film"}}, "end_over_the_start_eV": {"r²SCAN": 0.7, "HSE06": 0.75, "DD-PBE0": 0.78, "HISS": 1.04, "HSE06, relaxed": 0.74}, "barrier_eV": {"r²SCAN": 1.62, "HSE06": 1.83, "DD-PBE0": 1.86, "HISS": 2.2, "HSE06, relaxed": 1.82}, "barrier's_range_across_methods": {"eV": 0.58, "percent_of_their_mean": 31}, "zero-point_change_eV": -0.12, "rates": {"100 °C": {"prefactor_THz": 6400.0, "log10_of_the_rate_per_second": {"r²SCAN": -6.1, "HSE06": -8.9, "DD-PBE0": -9.3, "HISS": -13.9, "HSE06, relaxed": -8.7}, "range_in_decades": 7.9, "H's_rate_over_D's": 3.5}, "250 °C": {"prefactor_THz": 1800.0, "log10_of_the_rate_per_second": {"r²SCAN": -0.3, "HSE06": -2.3, "DD-PBE0": -2.7, "HISS": -6.0, "HSE06, relaxed": -2.2}, "range_in_decades": 5.6, "H's_rate_over_D's": 2.1}, "400 °C": {"prefactor_THz": 1200.0, "log10_of_the_rate_per_second": {"r²SCAN": 2.9, "HSE06": 1.4, "DD-PBE0": 1.1, "HISS": -1.4, "HSE06, relaxed": 1.5}, "range_in_decades": 4.4, "H's_rate_over_D's": 1.7}}, "notes": ["At the end, in r²SCAN, the highest filled level lies over the conduction edge or within 0.3 eV of it, so in a larger cell the band may take its electrons.", "Its prefactor is unusually large, as the modes are much softer at the saddle. The harmonic rate may be too high."]}]}], "note_on_the_runs": "A run of rough relaxations has up to four, with the time of all and the steps of the longest.", "run_times": ["rough r²SCAN relaxations of a search, in our DFT code, 8 runs (169 atoms): 366 to 711 s each on 8 vCPUs (AMD EPYC, Intel Xeon).", "rough r²SCAN bands, with their saddles and descents, in our DFT code, 18 runs (169 atoms): 91 to 1,714 s each on 8 vCPUs (AMD EPYC).", "r²SCAN saddle search and single point, in our DFT code, 4 runs (169 atoms): 210 to 246 s each on 8 vCPUs (AMD EPYC).", "single points in HSE06, DD-PBE0, HISS, with the search for lower states, in our DFT code, 6 runs (169 atoms): 37 to 94 s each on one H200.", "HSE06 saddle search and single point, in our DFT code, 3 runs (169 atoms): 28 to 29 s each on one H200.", "r²SCAN relaxation and single point, in our DFT code, 3 runs (169 atoms): 167 to 359 s each on 8 vCPUs (AMD EPYC, Intel Xeon).", "HSE06 relaxation and single point, in our DFT code, 3 runs (169 atoms): 22 to 25 s each on one H200.", "the whole cell's rough r²SCAN force constants, by finite differences, in our DFT code, 4 runs (169 atoms): 158 to 169 s each on one H200."]}